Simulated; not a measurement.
{"material": "Pbca ZnAs(010) on R-3m Sr₃V₂O₈(01-12)", "family": "junctions of semiconductors and insulators", "design": {"substrate": "Sr3V2O8", "film": "ZnAs", "fit": 1}, "method": "One abrupt interface between two stoichiometric slabs in vacuum, at 0 K, with the film strained to the substrate. Indices are on the axes of each space group's standard setting. Each crystal was relaxed beforehand in r²SCAN+rVV10 in VASP. The learned potential PET-MAD ranked its faces and endings, and with D3 chose the arrangement, and but for magnetic metals and some other magnets set the film's thinning and inner displacements and each slab's far face, which DFT holds as they are. r²SCAN+rVV10 in our DFT code (PAW, 480 eV, dipole correction) relaxed up to 6 Å on each side of the interface, and the same atoms of each slab alone, for up to three pairs of endings. The values are those of the pair with the highest work of separation less the cost of its two cuts, which is the potential's less what the bare slabs gain in DFT. Band edges are those of the unstrained bulk crystals in HSE06, plus any spin–orbit shift, lined up by the atoms' potentials in each slab's middle, and followed to the interface along any field there. The spin–orbit shifts of Sr₃V₂O₈ and ZnAs are from r²SCAN in VASP.", "check_against_measurements": {"summary": "The valence offsets were compared with published measurements on 103 pairs, whatever face was measured, and the conduction offsets on 40, many of them derived from measured gaps. They were 0.91 and 0.93 eV off (root mean square). Half of the valence offsets were within 0.38 eV, but 19 missed by over 1 eV, and the worst by 3.9 eV. Sorted afterwards, those with a face that is said to be made neutral by a partly filled plane, or with a warning of a field, did no better than predicting no change, and those with a gap of over 6 eV were about 1.2 eV off. The work and the dipole are unchecked. About a fifth of the library was added after this comparison: most of its magnets, ordered alloys and semimetals, every crystal of over 24 atoms, and those with Pr, Nd or a noble gas.", "properties": {"valence offset": {"bar": "missed, with a mean error in a change of 0.92 eV, against a bar of 0.35 and 1.76 for predicting no change", "least_change_taken_as_resolved": "0.95 eV"}, "conduction offset": {"bar": "missed, with a mean error in a change of 0.70 eV, against a bar of 0.35 and 1.42 for predicting no change", "least_change_taken_as_resolved": "0.95 eV"}}}, "known_limit": "Our DFT code often warns that a k-mesh, which is shifted off Γ, lacks the crystal's symmetry. For 107 bulk crystals with that warning, the HSE06 gaps were within 0.1 eV of VASP's. Its effect on the slabs is untested.", "warnings": ["Nothing tests how far the two crystals would react in time, or whether this interface could be grown. Other faces, endings or oxygen contents can give very different values."], "caution": "Some of these results are doubtful; see the notes after them.", "substrate": {"formula": "Sr3V2O8", "space_group": "R-3m", "lattice_lengths_A": [5.579, 5.579, 20.135], "face": "(01-12)", "cells_in_the_ending": 1, "outer_planes_before_relaxing": "SrO, O at 0.5 Å, V at 1.2 Å, SrO₂ at 1.9 Å", "on_the_relaxed_bare_face": "each element's outermost atom lies at a depth of 0.0 Å for O, 0.6 Å for Sr and 1.2 Å for V", "hse06_gap_eV": 5.23, "r2scan_rvv10_gap_without_spin_orbit_coupling_eV": 4.06, "spin_orbit_coupling_included": true, "bare_ionisation_energy_eV": 7.2, "bare_electron_affinity_eV": 1.97}, "film": {"formula": "ZnAs", "space_group": "Pbca", "lattice_lengths_A": [5.661, 7.215, 7.531], "face": "(010)", "cells_in_the_ending": 1, "outer_planes_before_relaxing": "Zn₂, As₂ at 0.3 Å, As₂ at 1.4 Å, Zn₂ at 1.7 Å", "on_the_relaxed_bare_face": "each element's outermost atom lies at a depth of 0.0 Å for As and 0.6 Å for Zn", "note": "The lattice lengths are the unstrained crystal's, and the bare levels the strained film's.", "hse06_gap_eV": 0.91, "r2scan_rvv10_gap_without_spin_orbit_coupling_eV": 0.78, "spin_orbit_coupling_included": true, "bare_ionisation_energy_eV": 4.84, "bare_electron_affinity_eV": 3.93}, "fit": "1 cell of ZnAs(010) on 1 of Sr₃V₂O₈(01-12), with [100] along [2-1-10], in 41.5 Å² and 121 atoms; the film is strained by −1.1% and −1.5% in the plane and +0.9% along its normal", "values": {"valence_offset_eV": 3.43, "conduction_offset_eV": -0.9, "work_of_separation_J_per_m2": 0.75, "shortest_distance_across_A": 1.94, "interface_dipole_eV": 1.06, "alignment": "straddling (type I), with the lower conduction edge in ZnAs and the higher valence edge in ZnAs"}, "standard_errors": {}, "definitions": {"valence_offset_eV": "The film's valence edge less the substrate's.", "conduction_offset_eV": "The film's conduction edge less the substrate's.", "work_of_separation_J_per_m2": "The energy to part the interface into two relaxed slabs, with the film still strained.", "shortest_distance_across_A": "The shortest distance between an atom of the substrate and one of the film.", "interface_dipole_eV": "How far joining raises the film's levels against the substrate's, from where a common vacuum level puts them."}, "search": ["the learned potential PET-MAD, with D3's dispersion, relaxed 32 placings, and has a work of separation of 0.81 J/m² for this one", "Sr₃V₂O₈ ends, before relaxing and in one cell of its face, in SrO, O at 0.5 Å, V at 1.2 Å, SrO₂ at 1.9 Å", "ZnAs ends, before relaxing and in one cell of its face, in Zn₂, As₂ at 0.3 Å, As₂ at 1.4 Å, Zn₂ at 1.7 Å"], "other_endings": [], "bonding": "shortest distance across 1.94 Å (Zn–O, the film's atom first); contacts within 1.17 times their covalent radii and 0.7 Å of both atoms' shortest: Zn–O 2.4 per nm² at 1.94 Å, As–Sr 2.4 per nm² at 3.11 Å", "structure": {"cell_A": [[5.579, 0.0, 0.0], [0.0, 7.445, 0.0], [0.0, 0.0, 60.48]], "symbols": "O Sr O V O O Sr O O V O Sr O O Sr O V O O Sr O O V O Sr O O Sr O V O O Sr O O V O Sr O O Sr O V O O Sr O O V O Sr O O Sr O V O O Sr O O V O Sr O Zn Zn As As As As Zn Zn Zn Zn As As As As Zn Zn Zn Zn As As As As Zn Zn Zn Zn As As As As Zn Zn Zn Zn As As As As Zn Zn Zn Zn As As As As Zn Zn Zn Zn As As As As Zn Zn", "substrate_atoms": 65, "positions_from_the_learned_potential_A": [[2.36, 3.59, 6.65], [0.09, 2.87, 7.3], [2.17, 6.24, 7.42], [2.67, 4.71, 7.88], [4.3, 1.29, 8.69], [1.4, 1.45, 8.81], [0.25, 6.61, 9.01], [1.56, 4.33, 9.17], [4.35, 4.61, 8.43], [2.87, 1.16, 9.63], [2.74, 7.09, 10.41], [0.03, 2.87, 10.65], [2.99, 2.36, 10.85], [5.51, 5.38, 11.19], [2.81, 4.88, 11.44], [0.04, 0.68, 11.67], [5.58, 6.6, 12.39], [1.4, 3.37, 13.05], [4.18, 3.37, 13.05], [2.79, 1.17, 13.21], [4.18, 6.42, 13.37], [1.4, 6.42, 13.37], [5.58, 3.19, 14.03], [5.58, 1.66, 14.76], [2.79, 4.95, 14.97], [5.58, 4.41, 15.23], [2.79, 0.02, 15.55], [5.58, 6.93, 15.81], [2.79, 2.78, 16.01], [2.79, 1.25, 16.75], [4.18, 5.46, 17.41], [1.39, 5.46, 17.41], [5.58, 3.26, 17.57], [1.39, 1.07, 17.73], [4.18, 1.07, 17.73], [2.79, 5.28, 18.38], [2.79, 3.75, 19.12], [0.0, 7.04, 19.32], [2.79, 6.5, 19.58], [0.0, 2.11, 19.9], [2.79, 1.58, 20.16], [5.58, 4.87, 20.37], [5.58, 3.34, 21.1], [1.4, 0.1, 21.76], [4.18, 0.1, 21.76], [2.79, 5.35, 21.92], [4.18, 3.16, 22.08], [1.4, 3.16, 22.08], [5.58, 7.37, 22.74], [5.55, 5.85, 23.47], [2.77, 1.63, 23.63], [0.07, 1.14, 23.96], [2.59, 4.13, 24.28], [5.53, 3.66, 24.49], [2.85, 6.85, 24.65], [2.69, 5.36, 25.47], [3.93, 2.13, 25.95], [1.19, 2.0, 26.82], [5.32, 7.34, 26.12], [1.24, 5.26, 26.38], [4.15, 5.07, 26.31], [2.87, 1.73, 27.24], [3.16, 0.14, 27.53], [5.48, 3.83, 27.92], [3.43, 2.66, 28.63], [3.82, 4.44, 53.15], [1.03, 6.29, 53.16], [5.42, 2.75, 53.82], [2.63, 0.53, 53.83], [1.41, 4.05, 52.45], [4.2, 6.69, 52.46], [3.38, 2.18, 52.15], [0.59, 1.1, 52.15], [0.45, 4.48, 50.23], [3.24, 6.25, 50.23], [4.21, 2.73, 49.9], [1.42, 0.55, 49.9], [2.65, 4.26, 48.85], [5.44, 6.47, 48.85], [0.84, 2.52, 48.54], [3.63, 0.77, 48.54], [3.63, 4.5, 46.61], [0.84, 6.23, 46.6], [5.44, 2.74, 46.3], [2.65, 0.54, 46.29], [1.4, 4.26, 45.21], [4.19, 6.47, 45.21], [3.21, 2.52, 44.9], [0.42, 0.77, 44.9], [0.42, 4.49, 42.97], [3.21, 6.24, 42.97], [4.19, 2.75, 42.66], [1.4, 0.54, 42.66], [2.65, 4.26, 41.58], [5.44, 6.47, 41.57], [0.84, 2.52, 41.26], [3.63, 0.77, 41.26], [3.63, 4.5, 39.33], [0.84, 6.23, 39.33], [5.44, 2.74, 39.02], [2.65, 0.54, 39.02], [1.4, 4.26, 37.94], [4.19, 6.47, 37.93], [3.21, 2.52, 37.62], [0.42, 0.77, 37.63], [0.42, 4.49, 35.69], [3.21, 6.24, 35.69], [4.19, 2.75, 35.38], [1.4, 0.54, 35.38], [2.64, 4.27, 34.33], [5.42, 6.48, 34.35], [0.82, 2.52, 34.0], [3.59, 0.78, 33.93], [3.52, 4.61, 32.06], [0.7, 6.02, 32.15], [5.42, 2.91, 31.77], [2.67, 0.41, 31.66], [1.44, 4.32, 30.62], [4.25, 6.4, 30.46], [3.12, 2.48, 30.5], [0.25, 0.71, 30.98]], "relaxed_positions_A": [[2.36, 3.59, 6.65], [0.09, 2.87, 7.3], [2.17, 6.24, 7.42], [2.67, 4.71, 7.88], [4.3, 1.29, 8.69], [1.4, 1.45, 8.81], [0.25, 6.61, 9.01], [1.56, 4.33, 9.17], [4.35, 4.61, 8.43], [2.87, 1.16, 9.63], [2.74, 7.09, 10.41], [0.03, 2.87, 10.65], [2.99, 2.36, 10.85], [5.51, 5.38, 11.19], [2.81, 4.88, 11.44], [0.04, 0.68, 11.67], [5.58, 6.6, 12.39], [1.4, 3.37, 13.05], [4.18, 3.37, 13.05], [2.79, 1.17, 13.21], [4.18, 6.42, 13.37], [1.4, 6.42, 13.37], [5.58, 3.19, 14.03], [5.58, 1.66, 14.76], [2.79, 4.95, 14.97], [5.58, 4.41, 15.23], [2.79, 0.02, 15.55], [5.58, 6.93, 15.81], [2.79, 2.78, 16.01], [2.79, 1.25, 16.75], [4.18, 5.46, 17.41], [1.39, 5.46, 17.41], [5.58, 3.26, 17.57], [1.39, 1.07, 17.73], [4.18, 1.07, 17.73], [2.79, 5.28, 18.38], [2.79, 3.75, 19.12], [0.0, 7.04, 19.32], [2.79, 6.5, 19.58], [0.0, 2.11, 19.9], [2.79, 1.58, 20.16], [5.58, 4.87, 20.37], [5.58, 3.34, 21.1], [1.4, 0.1, 21.76], [4.18, 0.1, 21.76], [2.79, 5.35, 21.92], [4.18, 3.16, 22.08], [1.4, 3.16, 22.08], [5.58, 7.37, 22.74], [5.55, 5.84, 23.45], [2.77, 1.64, 23.63], [0.08, 1.14, 23.96], [2.58, 4.13, 24.28], [5.53, 3.66, 24.55], [2.84, 6.84, 24.59], [2.68, 5.37, 25.46], [3.9, 2.12, 25.91], [1.16, 2.07, 26.78], [5.32, 7.36, 26.14], [1.23, 5.27, 26.36], [4.14, 5.09, 26.3], [2.82, 1.74, 27.2], [3.04, 0.13, 27.44], [5.45, 3.87, 27.97], [3.43, 2.61, 28.59], [3.83, 4.46, 53.16], [1.04, 6.3, 53.17], [5.43, 2.77, 53.84], [2.64, 0.55, 53.84], [1.42, 4.06, 52.47], [4.21, 6.7, 52.47], [3.4, 2.2, 52.17], [0.6, 1.11, 52.17], [0.46, 4.5, 50.24], [3.25, 6.27, 50.24], [4.22, 2.75, 49.92], [1.43, 0.57, 49.92], [2.66, 4.28, 48.87], [5.45, 6.48, 48.86], [0.85, 2.53, 48.56], [3.64, 0.79, 48.55], [3.64, 4.51, 46.62], [0.85, 6.25, 46.62], [5.45, 2.76, 46.31], [2.66, 0.55, 46.31], [1.41, 4.27, 45.23], [4.2, 6.49, 45.22], [3.22, 2.53, 44.91], [0.43, 0.78, 44.92], [0.43, 4.51, 42.98], [3.22, 6.26, 42.98], [4.2, 2.76, 42.67], [1.41, 0.55, 42.67], [2.66, 4.28, 41.59], [5.45, 6.48, 41.58], [0.85, 2.53, 41.28], [3.64, 0.79, 41.27], [3.64, 4.51, 39.34], [0.85, 6.25, 39.34], [5.45, 2.76, 39.03], [2.66, 0.55, 39.03], [1.41, 4.27, 37.95], [4.2, 6.49, 37.95], [3.22, 2.53, 37.64], [0.43, 0.78, 37.64], [0.43, 4.51, 35.7], [3.22, 6.26, 35.7], [4.2, 2.76, 35.39], [1.41, 0.55, 35.39], [2.65, 4.28, 34.33], [5.43, 6.49, 34.36], [0.83, 2.54, 34.0], [3.6, 0.79, 33.96], [3.54, 4.62, 32.05], [0.71, 6.04, 32.14], [5.43, 2.92, 31.74], [2.68, 0.42, 31.68], [1.47, 4.34, 30.6], [4.27, 6.44, 30.47], [3.12, 2.49, 30.5], [0.31, 0.73, 30.93]], "largest_force_eV_per_A": 0.078}, "notes_on_the_results": {"warnings": ["The comparison with measurements had no search of the whole zone, and took every spin–orbit shift from r²SCAN, so it doesn't test how the edges of ZnAs are found here."]}, "run_times": ["structure search with the learned potential PET-MAD and D3 (121 atoms): 292 s on 16 vCPUs (Intel Xeon).", "r²SCAN+rVV10 potentials and edges of a bulk crystal in our DFT code, 2 runs (13 to 16 atoms): 7 to 11 s each on 16 vCPUs (AMD EPYC).", "HSE06 band edges of a bulk crystal in our DFT code, 2 runs (13 to 16 atoms): 13 to 22 s each on 16 vCPUs (AMD EPYC).", "r²SCAN+rVV10 relaxation of a slab in our DFT code, 3 runs (56 to 121 atoms): 45 to 726 s each on 16 vCPUs (AMD EPYC, Intel Xeon).", "r²SCAN+rVV10 single point of a slab in our DFT code, 3 runs (56 to 121 atoms): 52 to 316 s each on 16 vCPUs (AMD EPYC, Intel Xeon).", "HSE06 band edges of Sr₃V₂O₈, at listed points and over the zone, in our DFT code (13 atoms): 18 s on 16 vCPUs (AMD EPYC).", "HSE06 band edges of ZnAs, at listed points and over the zone, in our DFT code (16 atoms): 15 s on 16 vCPUs (AMD EPYC)."]}